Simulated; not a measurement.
{"formula": "Tl2Ag2TiS4", "space_group": "P4_2/mcm", "property": "orbital make-up of the electronic states", "method": {"name": "r²SCAN+rVV10, with Löwdin's projections of the states", "program": "our DFT code", "known_error": "In our tests on 61 crystals, our DFT code and VASP agreed within 0.05 eV on a centre and 1 point on a share nine times in ten, but another choice of orbitals often changes a share by 10 to 60% of itself, and typically moves a centre by 0.1 eV, or by 0.3 for an early metal's d and 0.7 for a metal's p."}, "notes": ["Our DFT code projects the states on free atoms' orbitals, made orthogonal by Löwdin's method, and our own script averages over energy, so counts and shares are approximate.", "A shell's centre is the mean energy of the middle 80% of its filled states, over all its element's atoms, and its marks are the means around their 10% and 90% points. Its count includes its share of the bonds, so a formally empty shell has one too.", "Energies are from the valence-band top, and states are counted down to −12 eV, or −17 for Tl 6s, Tl 6p, Ti 3d and S 3p. A shell may have gaps between its marks, so its centre is a mean and needn't be a level. Weight in a distant band can pull a mark far out, and the centre too.", "The shares of the highest filled and the lowest empty state are means over any states that are degenerate with them. Those within 0.3 eV can differ, since a flatter band nearby can outweigh that state.", "The rest of the states lies in shells that aren't named, such as most elements' outer s, or in no orbital, as between the atoms. Most metals' empty p shells aren't projected on, so their neighbours' counts and shares take in part of that weight.", "These states are calculated without spin–orbit coupling, which would split Tl 6p.", "The remaining notes are on the crystal's structure and ground state.", "r²SCAN+rVV10 puts Cu's and Ag's filled d levels too high, so such a compound's gap is typically 0.6 to 1.1 eV too narrow, and can close.", "With spin–orbit coupling a gap in r²SCAN+rVV10 is usually too narrow, so it needn't be nearer the real one than the gap without."], "structure": {"cell": {"a": 5.869, "c": 12.898}, "sites": [["Tl", "4i", 0.2465, 0.2465, 0], ["Ag", "4e", 0, 0.5, 0.25], ["Ti", "2b", 0, 0, 0.25], ["S", "8o", 0.2173, 0.2173, 0.3596]], "relaxed_in": "r²SCAN+rVV10", "starting_structure": "a guess, made by putting other elements into another crystal's structure, and relaxing or resizing it with learned potentials"}, "values": {"filled_shells": {"Tl 6s": {"electrons_per_atom": 1.9, "centre_eV": -4.75, "lower_mark_eV": -6.2, "upper_mark_eV": -1.8}, "Tl 6p": {"electrons_per_atom": 0.9, "centre_eV": null, "lower_mark_eV": null, "upper_mark_eV": -1.2}, "Ag 4d": {"electrons_per_atom": 9.7, "centre_eV": -3.87, "lower_mark_eV": -5.0, "upper_mark_eV": -1.7}, "Ti 3d": {"electrons_per_atom": 2.8, "centre_eV": -2.69, "lower_mark_eV": null, "upper_mark_eV": -1.3}, "S 3p": {"electrons_per_atom": 4.7, "centre_eV": -2.76, "lower_mark_eV": -5.2, "upper_mark_eV": -0.8}}, "shares_within_0.3_eV_of_the_valence_band_top_percent": {"S 3p": 71, "Ag 4d": 23, "Tl 6s": 1, "Tl 6p": 1, "Ti 3d": 1, "the rest": 2}, "shares_within_0.3_eV_of_the_conduction_band_bottom_percent": {"Ti 3d": 46, "Tl 6p": 33, "S 3p": 8, "Ag 4d": 4, "Tl 6s": 1, "the rest": 8}, "shares_of_the_highest_filled_state_percent": {"S 3p": 72, "Ag 4d": 26, "the rest": 2}, "shares_of_the_lowest_empty_state_percent": {"Tl 6p": 44, "Ti 3d": 43, "Ag 4d": 6, "S 3p": 1, "the rest": 6}}, "ground_state": {"method": "r²SCAN+rVV10", "program": "our DFT code", "energy_above_hull_meV_per_atom": 0, "magnetic_order": "none"}, "notes_on_the_results": {"notes": ["Part of Tl 6p lies far down, among the s bands, which pull its lower mark down to −12.8 eV, and can pull its centre too, which comes out at −4.59 eV, so neither is given as a value.", "Part of Ti 3d lies far down, among the s bands, which pull its lower mark down to −7.5 eV, so that isn't given as a value."]}, "run_times": {"this_property": ["Our DFT code, r²SCAN+rVV10 single point with density of states (18 atoms, 75 k-points, 500-point k-mesh for the density of states): 37 s on 16 vCPUs (Intel Xeon)."]}}